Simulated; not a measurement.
{"property": "segregation of a dopant, solute or vacancy to a planar fault", "host": "Cu", "host_structure": "fcc", "fault": "top of the slip by 1/6[1 1 -2] on (1 1 1)", "guest": "Fe on a site of Cu", "series": ["Guests on sites of Cu at the top of the slip by 1/6[1 1 -2] on (1 1 1) in fcc Cu"], "definition": "A segregation energy is that of the cell with the guest at a site, less that with it at the reference, 11.4 Å from the fault's middle. A negative one means that the fault binds the guest. The crystal has slipped by 0.53 of the vector, where its energy is highest, so a negative one lowers the barrier to slip.", "method": "r²SCAN, with plane waves and PAW, in a fixed periodic cell of 132 sites, in which the faults lie 23 Å apart and the guest 8.8 Å from its images. The learned potential PET-MAD, which knows no charge, relaxed 15 starts, with the guest or its neighbours pushed off each site. r²SCAN relaxed every atom, from each ideal site, keeping each start's symmetry, with each atomic plane's centre held sideways. The plane waves faded out smoothly about a cutoff of 510 eV, with Gaussian smearing of 0.2 eV, and energies are taken to zero width. It was relaxed on 4×4×1 k-points, and its energy is on 7×7×2. The DFT code's search for lower electronic states ran on each final structure, on the coarser mesh, and included magnetic ones. PBEsol and RPBE repeated the main sites as single points on r²SCAN's structures, at 390 and 390 eV. The structures were scaled by 0.997 for PBEsol and 1.027 for RPBE, which brings the pure host to that functional's own volume. There is no spin–orbit coupling, and no vibration or temperature. Neighbours are listed out to 3.08 Å, or to 1.22 times the nearest one's distance if that is more.", "known_errors": "These segregation energies haven't been checked against measurements. Wider or longer cells, or denser k-meshes, moved the energies of ten substitutional solutes in nonmagnetic elemental metals by 0.005 eV (5%) on average, and at most by 0.02. Larger cells weren't tried in compounds. A search with three times the starts and no symmetry changed one of 13 cases drawn at random, none of them an interstitial, by over 0.01 eV. That was Ni in TiN, by 0.06, which can leave its site in several directions. A metal's expansion is an estimate, corrected by the finer mesh's stress and a guessed stiffness, and can differ by 0.05 Å from its relaxed structure's.", "segregation_energy_on_the_site_nearest_the_fault's_middle_eV": {"r2SCAN": -0.011, "PBEsol": 0.026, "RPBE": 0.02}, "agreement": "The methods disagree on the sign. They span 0.037, or 195% of their mean size.", "sites": [{"height_ang": -1.06, "segregation_energy_eV": {"r2SCAN": -0.011, "PBEsol": 0.026, "RPBE": 0.02}, "r2SCAN": {"without_the_guest": {"neighbours_ang": "2 Cu at 2.471, 9 Cu at 2.529, 1 Cu at 3.018, 1 Cu at 3.081", "bader_charge_e": 0.0}, "neighbours_ang": "2 Cu at 2.482, 2 Cu at 2.523, 2 Cu at 2.532, 4 Cu at 2.554, 1 Cu at 2.567, 1 Cu at 3.010, 1 Cu at 3.046", "move_off_the_site_ang": 0.03, "bader_charge_e": 0.43, "moment_muB": 2.97, "segregation_on_the_coarser_mesh_eV": -0.007}}, {"height_ang": -3.13, "segregation_energy_eV": {"r2SCAN": -0.006, "PBEsol": 0.0, "RPBE": 0.0}, "r2SCAN": {"without_the_guest": {"neighbours_ang": "12 Cu at 2.529", "bader_charge_e": 0.0}, "neighbours_ang": "4 Cu at 2.532, 6 Cu at 2.540, 2 Cu at 2.545", "move_off_the_site_ang": 0.01, "bader_charge_e": 0.43, "moment_muB": 2.95, "segregation_on_the_coarser_mesh_eV": -0.006}}, {"height_ang": -5.19, "segregation_energy_eV": {"r2SCAN": -0.001}, "r2SCAN": {"without_the_guest": {"neighbours_ang": "12 Cu at 2.528", "bader_charge_e": 0.0}, "neighbours_ang": "6 Cu at 2.535, 6 Cu at 2.540", "move_off_the_site_ang": 0.0, "bader_charge_e": 0.43, "moment_muB": 2.96, "segregation_on_the_coarser_mesh_eV": 0.004}}, {"height_ang": -9.32, "segregation_energy_eV": {"r2SCAN": 0.0}, "r2SCAN": {"without_the_guest": {"neighbours_ang": "12 Cu at 2.528", "bader_charge_e": 0.0}, "neighbours_ang": "6 Cu at 2.535, 6 Cu at 2.540", "move_off_the_site_ang": 0.0, "bader_charge_e": 0.43, "moment_muB": 2.96, "segregation_on_the_coarser_mesh_eV": 0.001}}, {"height_ang": -11.39, "role": "the reference", "stands_at_eV": 0.0, "r2SCAN": {"without_the_guest": {"neighbours_ang": "12 Cu at 2.528", "bader_charge_e": 0.0}, "neighbours_ang": "6 Cu at 2.536, 6 Cu at 2.540", "move_off_the_site_ang": 0.0, "bader_charge_e": 0.42, "moment_muB": 2.96}}], "change_in_the_fault's_energy_for_each_percent_of_those_sites_mJ_per_m2": {"about": "It's an estimate for dilute guests spread at random, with no segregation. One part sums the energies on the 6 atomic planes of Cu nearest the fault, and is uncertain by about 0.9, from the reference alone. The other is from the fault's own stress, as each per cent changes the lattice by +0.039%, taken as alike along all axes.", "r2SCAN": -0.8, "its_parts": {"from_the_sites": -1.1, "from_the_lattice": 0.3}}, "relaxation_volume_at_the_reference_from_the_cell's_pressure_r2SCAN_ang3": 1.3, "clean_fault_r2SCAN": {"energy_mJ_per_m2": 187, "expansion_along_the_normal_ang": 0.06, "volume_for_each_site_ang3": 11.46}, "perfect_crystal_r2SCAN": {"space_group": "Fm-3m (225)", "unstrained_cell_to_which_the_indices_refer": {"a_ang": 3.576, "b_ang": 3.576, "c_ang": 3.576, "alpha": 90.0, "beta": 90.0, "gamma": 90.0}, "bulk_modulus_at_fixed_shape_and_sites_GPa": 162}, "structures_r2SCAN": {"about": "The atoms are those nearest the guest, in Å from it, with z along the fault's normal.", "cell_ang": [[7.585, -4.379, 0.0], [0.0, 8.759, 0.0], [-0.594, -0.343, 22.775]], "at_a_height_of_-1.06_ang": ["Fe 0.000 0.000 0.000", "Cu -0.613 1.115 2.131", "Cu 0.659 -1.088 2.131", "Cu 1.249 -2.192 -0.014", "Cu -1.274 2.178 -0.014", "Cu 1.261 2.195 -0.027", "Cu 2.532 -0.005 -0.027", "Cu -1.290 -2.204 -0.024", "Cu -2.554 -0.015 -0.024", "Cu -0.012 1.455 -2.100", "Cu 1.254 -0.738 -2.100", "Cu -1.279 -0.738 -2.100", "Cu -1.866 -1.078 2.101", "Cu 1.915 1.106 2.095", "Cu 2.514 1.452 -2.093", "Cu -0.012 -2.922 -2.087", "Cu -2.537 1.451 -2.087", "Cu -0.603 -3.268 2.101", "Cu -3.132 1.112 2.101", "Cu 3.185 -1.080 2.102", "Cu 0.657 3.298 2.102", "Cu -0.608 -0.351 4.182", "Cu -1.872 3.303 2.104", "Cu 1.925 -3.272 2.104", "Cu 3.777 2.180 -0.024", "Cu -0.014 4.373 -0.021", "Cu 3.780 -2.199 -0.021", "Cu 3.784 -0.740 -2.092", "Cu 1.251 3.647 -2.092", "Cu -1.274 3.643 -2.089"], "at_the_reference": ["Fe 0.000 0.000 0.000", "Cu -1.270 -0.733 -2.068", "Cu 1.270 0.733 2.068", "Cu -1.270 0.734 2.068", "Cu 0.000 1.467 -2.068", "Cu 0.000 -1.467 2.068", "Cu 1.270 -0.734 -2.068", "Cu 1.270 2.200 0.000", "Cu 2.540 0.000 0.000", "Cu -1.270 -2.200 0.000", "Cu 1.270 -2.200 0.000", "Cu -2.540 0.000 0.000", "Cu -1.270 2.200 0.000", "Cu -2.527 -1.459 2.066", "Cu 2.527 1.459 -2.066", "Cu 2.527 -1.459 2.066", "Cu 0.000 -2.918 -2.066", "Cu 0.000 2.918 2.066", "Cu -2.527 1.459 -2.066", "Cu 3.793 2.190 0.000", "Cu 0.000 4.379 0.000", "Cu 3.793 -2.190 0.000", "Cu -1.264 -0.730 4.131", "Cu 1.264 0.730 -4.131", "Cu 0.000 1.459 4.132", "Cu -1.264 0.730 -4.132", "Cu 1.264 -0.730 4.132", "Cu 0.000 -1.459 -4.132", "Cu 3.796 -0.732 -2.069", "Cu -2.532 2.922 2.069"]}, "run_times": ["r²SCAN relaxation of the perfect crystal, in the DFT code (1 atoms): 12 s on 8 vCPUs (AMD EPYC).", "r²SCAN single points of the perfect crystal, in the DFT code (11 atoms): 170 s on 8 vCPUs (AMD EPYC).", "r²SCAN relaxations and single points along a slip, in the DFT code, 2 runs (11 atoms): 108 to 1,056 s each on 16 vCPUs (AMD EPYC).", "a search of a guest's sites and forms on the learned potential PET-MAD (132 atoms): 43 s on 16 vCPUs (Intel Xeon).", "r²SCAN runs of the wide cell without a guest, in the DFT code, 2 runs (132 atoms): 99 to 477 s each on 16 vCPUs (AMD EPYC).", "r²SCAN relaxation and single point of a guest at one site, in the DFT code, 5 runs (132 atoms): 1,245 to 2,458 s each on 32 vCPUs (AMD EPYC, Intel Xeon).", "PBEsol search for the perfect crystal's volume, in the DFT code (1 atoms): 4 s on 8 vCPUs (AMD EPYC).", "PBEsol single points on r²SCAN's structures, in the DFT code, 3 runs (132 atoms): 617 to 1,184 s each on 16 vCPUs (AMD EPYC).", "RPBE search for the perfect crystal's volume, in the DFT code (1 atoms): 6 s on 8 vCPUs (AMD EPYC).", "RPBE single points on r²SCAN's structures, in the DFT code, 3 runs (132 atoms): 645 to 1,174 s each on 16 vCPUs (AMD EPYC)."]}